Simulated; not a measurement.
{"formula": "Fr2AuAsCl6", "space_group": "Fm-3m", "property": "effective masses", "method": {"name": "r²SCAN+rVV10 without spin–orbit coupling or phonons, as the bare bands' conductivity masses, averaged over each edge's carriers at 300 K", "program": "The DFT code and BoltzTraP2 26.3.1"}, "notes": ["The distance to the next band is the least at one k-point, among the states within 0.1 eV of the edge.", "Spin–orbit coupling on its heavy atoms can change the masses markedly.", "The remaining notes are on the crystal's structure and ground state.", "Nearly all the compounds of Fr from which the hull is built are copies of like elements' compounds, so a missing competing phase is likelier than usual."], "caution": "Some of these results are doubtful; see the notes after them.", "structure": {"cell": {"a": 10.385}, "sites": [["Fr", "8c", 0.25, 0.25, 0.25], ["As", "4a", 0, 0, 0], ["Au", "4b", 0.5, 0.5, 0.5], ["Cl", "24e", 0.2426, 0, 0]], "relaxed_in": "r²SCAN+rVV10", "starting_structure": "a guess, made by putting other elements into a known structure and scaling its cell"}, "values": {"electron_mass_mₑ": 0.27, "electron_density_of_states_mass_mₑ": 0.67, "effective_density_of_conduction_states_at_300_K_per_cm3": 1.4e+19, "conduction_bottom_at": "L", "distance_to_the_next_conduction_band_eV": 2.89, "hole_mass_mₑ": 0.31, "hole_density_of_states_mass_mₑ": 0.9, "effective_density_of_valence_states_at_300_K_per_cm3": 2.1e+19, "valence_top_at": "X", "distance_to_the_next_valence_band_eV": 0.78}, "ground_state": {"method": "r²SCAN+rVV10", "program": "dft", "energy_above_hull_meV_per_atom": 91, "magnetic_order": "none"}, "notes_on_the_results": {"notes": ["The gap of these bands, 0.22 eV, is well under HSE06's with spin–orbit coupling, 0.72, so a light band's mass is probably too light.", "The remaining notes are on the crystal's structure and ground state.", "In r²SCAN+rVV10, a gap as narrow as this crystal's is often half the real one, or less."], "on_the_method": {"known_error": "These bands' gap is far from HSE06's, which our tests don't cover, and a light band's mass can then be off by a factor of two or more."}}, "run_times": {"this_property": ["r²SCAN+rVV10 single point with band energies (10 atoms, 5×5×5 k-mesh, bands at 16 k-points): 32 s on 4 vCPUs (Intel Xeon).", "r²SCAN+rVV10 single point with band energies, 5 runs (10 atoms, 5×5×5 k-mesh): from 6 s (bands at 77 k-points) to 32 s (bands at 320 k-points) on 16 vCPUs, summing to 1.8 min.", "BoltzTraP2, band interpolation and Boltzmann transport (10 atoms, 2 bands, 445 irreducible k-points): 12 s on 4 vCPUs (AMD EPYC).", "Together these used 31 vCPU-minutes."]}}